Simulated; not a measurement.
{"series": "Wet etching of Hf(OH)₃–OHf(OH)₃ by F⁻", "what_changes": "the number of explicit waters", "about": "These values are gathered from the members' own records, and the series may have further members that aren't given here. A pair of members is compared in the methods that have both. The methods disagree on it if two put it in opposite orders, each by more than any stated margin, and it's otherwise too close to tell if one is within that margin. Signs are counted likewise. A percentage is null where the mean size is within the margin. Agreement between methods doesn't show that they're right.", "quantities": [{"quantity": "the free-energy barrier at 25 °C, in kJ/mol, as the largest rise from the separate reactants, their complex or an intermediate", "methods_and_checks": ["Each cluster is a free molecule, whose name gives the bond that breaks after a dash, or as atoms 1 and 2 of its SMILES, and one step's rate isn't a film's etch rate. The functionals' values are def2-TZVPD single points by PySCF 2.15.1, in SMD water unless another continuum is named, on B3LYP-D4's structures, which a learned potential proposed, and with B3LYP-D4's vibrations. Any CCSD(T) is Psi4 1.11's DLPNO, with MP2's correction to the basis limit and ωB97M-V's solvation. The separate reactants are the cluster alone, and the etchant with its waters, each at 1 mol/L but for water, which is pure. Every method's barrier is along the path whose top is the lowest found by ωB97M-V, though it may start from a minimum beside that path, and every method's highest free energy is on that same path, which needn't be the lowest by the other methods. These calculations missed their check against measurements. ωB97M-V's barriers are 13 kJ/mol (17%) off on average for molecules in water, and order 49 of 53 clearly different pairs rightly, but its differences are about as far off as the measured ones are large. Against films' etch rates it's 27 kJ/mol (30%) off for Si, Ge and their compounds, and 44 (54%) too low for metals' oxides. It orders only 24 of 35 clear pairs of films rightly, and wrongly makes nitride faster than silica in dilute HF, and Ge slower than Si in H₂O₂.", "A metal starts with at most four neighbours here, fewer than it has in many solids, and so may react far more easily than its film. Its levels include its uptake of water, which is taken to be fast, so they aren't like for like with a nonmetal's. It can take up only the case's own few waters, which it shares with any second metal, so it may still have too few.", {"for": ["no further water molecules", "1 further water molecule"], "about": "The continuum alone hydrates a small ion too weakly, so with few waters the separate reactants lie too high, by tens of kJ/mol where there are none, and the levels above them are too low. The barrier can still be much higher, with so little water to carry a proton or hydrate the group that leaves."}], "members": [{"member": "no further water molecules", "note": "Binding first.", "ωB97M-V": 113.6, "PBE0-D3(BJ)": 100.7, "r²SCAN-D4": 98.3, "LC-ωPBE-D3(BJ)": 109.7, "ωB97M-V in C-PCM": 135.0}, {"member": "1 further water molecule", "note": "Binding first.", "ωB97M-V": 64.2, "PBE0-D3(BJ)": 60.5, "r²SCAN-D4": 60.0, "LC-ωPBE-D3(BJ)": 64.5, "ωB97M-V in C-PCM": 78.5}, {"member": "2 further water molecules", "note": "Binding first.", "ωB97M-V": 56.3, "PBE0-D3(BJ)": 47.9, "r²SCAN-D4": 48.8, "LC-ωPBE-D3(BJ)": 55.2, "ωB97M-V in C-PCM": 64.3}, {"member": "3 further water molecules", "note": "Binding first.", "ωB97M-V": 58.9, "PBE0-D3(BJ)": 52.9, "r²SCAN-D4": 53.7, "LC-ωPBE-D3(BJ)": 59.5, "ωB97M-V in C-PCM": 65.1}, {"member": "4 further water molecules", "note": "Binding first.", "ωB97M-V": 57.4, "PBE0-D3(BJ)": 56.9, "r²SCAN-D4": 51.3, "LC-ωPBE-D3(BJ)": 59.3, "ωB97M-V in C-PCM": 57.2}, {"member": "6 further water molecules", "note": "Binding first.", "ωB97M-V": 47.5, "PBE0-D3(BJ)": 50.7, "r²SCAN-D4": 43.0, "LC-ωPBE-D3(BJ)": 50.2, "ωB97M-V in C-PCM": 47.1}], "agreement": {"margin": 4.0, "all methods": {"on_each_member's_sign": {"agree": 6, "disagree": 0}, "on_each_pair's_order": {"agree": 9, "disagree": 1, "too_close_to_tell": 5}}, "PBE0-D3(BJ) against ωB97M-V": {"on_each_member's_sign": {"agree": 6, "disagree": 0}, "on_each_pair's_order": {"agree": 9, "disagree": 0, "too_close_to_tell": 6}, "mean_difference": -4.72, "mean_absolute_difference_as_percent_of_the_mean_size": 8.7, "mean_absolute_difference_in_changes_between_members_as_percent_of_their_mean_size": 29.9}, "r²SCAN-D4 against ωB97M-V": {"on_each_member's_sign": {"agree": 6, "disagree": 0}, "on_each_pair's_order": {"agree": 12, "disagree": 0, "too_close_to_tell": 3}, "mean_difference": -7.13, "mean_absolute_difference_as_percent_of_the_mean_size": 10.8, "mean_absolute_difference_in_changes_between_members_as_percent_of_their_mean_size": 18.4}, "LC-ωPBE-D3(BJ) against ωB97M-V": {"on_each_member's_sign": {"agree": 6, "disagree": 0}, "on_each_pair's_order": {"agree": 12, "disagree": 0, "too_close_to_tell": 3}, "mean_difference": 0.0833, "mean_absolute_difference_as_percent_of_the_mean_size": 2.6, "mean_absolute_difference_in_changes_between_members_as_percent_of_their_mean_size": 11.9}, "ωB97M-V in C-PCM against ωB97M-V": {"on_each_member's_sign": {"agree": 6, "disagree": 0}, "on_each_pair's_order": {"agree": 12, "disagree": 0, "too_close_to_tell": 3}, "mean_difference": 8.22, "mean_absolute_difference_as_percent_of_the_mean_size": 12.7, "mean_absolute_difference_in_changes_between_members_as_percent_of_their_mean_size": 43.4}}}, {"quantity": "the path's highest free energy above the separate reactants at 25 °C, in kJ/mol", "methods_and_checks": ["Each cluster is a free molecule, whose name gives the bond that breaks after a dash, or as atoms 1 and 2 of its SMILES, and one step's rate isn't a film's etch rate. The functionals' values are def2-TZVPD single points by PySCF 2.15.1, in SMD water unless another continuum is named, on B3LYP-D4's structures, which a learned potential proposed, and with B3LYP-D4's vibrations. Any CCSD(T) is Psi4 1.11's DLPNO, with MP2's correction to the basis limit and ωB97M-V's solvation. The separate reactants are the cluster alone, and the etchant with its waters, each at 1 mol/L but for water, which is pure. Every method's barrier is along the path whose top is the lowest found by ωB97M-V, though it may start from a minimum beside that path, and every method's highest free energy is on that same path, which needn't be the lowest by the other methods. These calculations missed their check against measurements. ωB97M-V's barriers are 13 kJ/mol (17%) off on average for molecules in water, and order 49 of 53 clearly different pairs rightly, but its differences are about as far off as the measured ones are large. Against films' etch rates it's 27 kJ/mol (30%) off for Si, Ge and their compounds, and 44 (54%) too low for metals' oxides. It orders only 24 of 35 clear pairs of films rightly, and wrongly makes nitride faster than silica in dilute HF, and Ge slower than Si in H₂O₂.", "A metal starts with at most four neighbours here, fewer than it has in many solids, and so may react far more easily than its film. Its levels include its uptake of water, which is taken to be fast, so they aren't like for like with a nonmetal's. It can take up only the case's own few waters, which it shares with any second metal, so it may still have too few.", {"for": ["no further water molecules", "1 further water molecule"], "about": "The continuum alone hydrates a small ion too weakly, so with few waters the separate reactants lie too high, by tens of kJ/mol where there are none, and the levels above them are too low. The barrier can still be much higher, with so little water to carry a proton or hydrate the group that leaves."}], "members": [{"member": "no further water molecules", "ωB97M-V": 5.8, "PBE0-D3(BJ)": -0.5, "r²SCAN-D4": -16.2, "LC-ωPBE-D3(BJ)": 9.1, "ωB97M-V in C-PCM": 1.6}, {"member": "1 further water molecule", "ωB97M-V": -33.5, "PBE0-D3(BJ)": -26.9, "r²SCAN-D4": -39.0, "LC-ωPBE-D3(BJ)": -28.0, "ωB97M-V in C-PCM": -55.5}, {"member": "2 further water molecules", "ωB97M-V": -31.9, "PBE0-D3(BJ)": -13.3, "r²SCAN-D4": -33.3, "LC-ωPBE-D3(BJ)": -21.6, "ωB97M-V in C-PCM": -74.3}, {"member": "3 further water molecules", "ωB97M-V": -59.9, "PBE0-D3(BJ)": -35.4, "r²SCAN-D4": -56.5, "LC-ωPBE-D3(BJ)": -55.0, "ωB97M-V in C-PCM": -110.7}, {"member": "4 further water molecules", "ωB97M-V": -61.2, "PBE0-D3(BJ)": -25.7, "r²SCAN-D4": -55.7, "LC-ωPBE-D3(BJ)": -49.1, "ωB97M-V in C-PCM": -116.9}, {"member": "6 further water molecules", "ωB97M-V": -76.0, "PBE0-D3(BJ)": -46.7, "r²SCAN-D4": -73.1, "LC-ωPBE-D3(BJ)": -68.0, "ωB97M-V in C-PCM": -139.5}], "agreement": {"margin": 4.0, "all methods": {"on_each_member's_sign": {"agree": 5, "disagree": 1}, "on_each_pair's_order": {"agree": 12, "disagree": 2, "too_close_to_tell": 1}}, "PBE0-D3(BJ) against ωB97M-V": {"on_each_member's_sign": {"agree": 5, "disagree": 0, "too_close_to_tell": 1}, "on_each_pair's_order": {"agree": 12, "disagree": 0, "too_close_to_tell": 3}, "mean_difference": 18.0, "mean_absolute_difference_as_percent_of_the_mean_size": 45.0, "mean_absolute_difference_in_changes_between_members_as_percent_of_their_mean_size": 54.1}, "r²SCAN-D4 against ωB97M-V": {"on_each_member's_sign": {"agree": 5, "disagree": 1}, "on_each_pair's_order": {"agree": 13, "disagree": 0, "too_close_to_tell": 2}, "mean_difference": -2.85, "mean_absolute_difference_as_percent_of_the_mean_size": 15.2, "mean_absolute_difference_in_changes_between_members_as_percent_of_their_mean_size": 32.2}, "LC-ωPBE-D3(BJ) against ωB97M-V": {"on_each_member's_sign": {"agree": 6, "disagree": 0}, "on_each_pair's_order": {"agree": 13, "disagree": 0, "too_close_to_tell": 2}, "mean_difference": 7.35, "mean_absolute_difference_as_percent_of_the_mean_size": 16.4, "mean_absolute_difference_in_changes_between_members_as_percent_of_their_mean_size": 12.0}, "ωB97M-V in C-PCM against ωB97M-V": {"on_each_member's_sign": {"agree": 5, "disagree": 0, "too_close_to_tell": 1}, "on_each_pair's_order": {"agree": 13, "disagree": 0, "too_close_to_tell": 2}, "mean_difference": -39.8, "mean_absolute_difference_as_percent_of_the_mean_size": 88.9, "mean_absolute_difference_in_changes_between_members_as_percent_of_their_mean_size": 77.6}}}]}